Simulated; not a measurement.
{"material": "amorphous Ge₃₈Ga₆S₃₃Se₂₃", "family": "chalcogenide glasses", "design": {"Ge": 38, "As": 0, "Sb": 0, "Si": 0, "Ga": 6, "chalcogens": {"S": 59, "Se": 41}}, "nominal_atomic_percent": {"Ge": 38, "Ga": 6, "S": 33.04, "Se": 22.96}, "method": "One small cell of this glass, which a learned potential quenched from the melt. r²SCAN-D3 in the DFT code relaxed the atoms without spin, in a cell whose volume the potential had set, and HSE06 was run on the result. A gap lies between a cell's highest filled and lowest empty levels at Γ. The gap without tail states leaves about four orbitals per hundred atoms out of each band. The formation energy is from the elements' crystals, with no correction. The quench is many orders of magnitude faster than any real melt's, and the glass has no hydrogen or pores, so a deposited film may be denser or lighter. This composition may crystallise or unmix when it is really melted. In tests r²SCAN-D3 lowered the potential's resting cells by 20 to 75 meV/atom, so the potential's structures are approximate.", "check_against_measurements": "None of these values has been checked against measurements.", "atoms_in_the_cell": {"Ga": 4, "Ge": 30, "S": 26, "Se": 18}, "shows_crystalline_order": false, "formation_energy_ev_per_atom": -0.253, "r2scan_gap_ev": 0.563, "r2scan_gap_without_tail_states_ev": 1.745, "hse06_gap_ev": 0.901, "hse06_gap_without_tail_states_ev": 2.197, "relaxation": {"converged": true, "steps": 16, "energy_change_ev": -2.525, "largest_force_left_ev_per_angstrom": 0.048}, "structure_from_the_learned_potential": {"cubic_cell_side_angstrom": 12.602, "positions_angstrom": {"Ga": [[8.427, 0.902, 5.075], [3.333, 7.428, 5.088], [3.32, 2.298, 8.499], [6.35, 7.69, 7.704]], "Ge": [[0.784, 5.279, 8.226], [1.608, 0.572, 1.792], [5.072, 1.204, 2.55], [10.78, 12.076, 6.951], [8.775, 4.483, 3.636], [3.555, 0.347, 11.746], [5.911, 2.706, 10.726], [10.932, 5.507, 11.184], [8.468, 9.837, 5.814], [8.401, 9.774, 9.763], [9.479, 4.657, 9.277], [6.555, 6.894, 3.635], [11.562, 11.231, 11.962], [5.438, 4.294, 5.535], [7.992, 10.377, 3.358], [0.005, 2.362, 10.343], [6.254, 6.167, 10.676], [1.453, 11.521, 8.929], [3.324, 7.57, 9.128], [2.859, 4.0, 3.508], [3.836, 0.802, 4.712], [1.245, 10.061, 11.946], [8.865, 0.776, 9.804], [5.51, 9.133, 11.498], [10.748, 7.754, 12.374], [10.784, 3.096, 6.017], [11.595, 9.454, 3.833], [11.078, 2.138, 12.439], [1.901, 10.494, 5.418], [1.392, 7.052, 2.396]], "S": [[1.847, 8.528, 6.412], [2.946, 5.154, 5.458], [4.274, 7.025, 11.417], [8.521, 8.334, 7.778], [12.326, 12.466, 10.018], [1.786, 4.904, 1.807], [8.296, 3.157, 5.67], [4.001, 11.197, 5.204], [3.969, 3.623, 10.179], [7.621, 7.9, 11.246], [0.813, 10.69, 3.457], [5.723, 0.856, 12.036], [7.141, 2.185, 8.981], [6.191, 5.615, 8.52], [5.539, 8.02, 5.574], [5.091, 3.594, 3.152], [10.487, 2.52, 9.223], [10.833, 9.768, 5.955], [2.295, 1.968, 12.598], [10.696, 0.543, 4.899], [0.932, 12.018, 6.798], [3.177, 10.967, 0.219], [0.461, 4.97, 10.603], [3.269, 8.044, 2.915], [1.642, 9.444, 9.736], [8.682, 6.665, 4.492]], "Se": [[7.453, 0.238, 2.986], [1.058, 2.737, 7.861], [12.142, 7.155, 3.86], [10.818, 9.262, 10.407], [10.959, 5.514, 7.486], [11.759, 0.772, 1.662], [4.823, 2.027, 6.578], [7.87, 11.953, 6.864], [0.752, 7.809, 0.167], [3.575, 12.584, 9.326], [8.894, 1.205, 12.216], [10.029, 9.977, 2.141], [11.167, 4.019, 3.813], [6.395, 9.049, 2.298], [5.084, 9.36, 8.909], [6.983, 4.393, 12.012], [10.639, 4.328, 0.626], [1.697, 1.957, 4.139]]}}, "structure_relaxed_by_dft": {"cubic_cell_side_angstrom": 12.602, "positions_angstrom": {"Ga": [[8.369, 0.861, 5.056], [3.294, 7.303, 5.2], [3.286, 2.193, 8.459], [6.367, 7.801, 7.847]], "Ge": [[1.054, 5.31, 8.166], [1.433, 0.381, 1.617], [5.177, 1.251, 2.541], [10.24, 11.72, 7.041], [8.679, 4.274, 3.326], [3.664, 0.185, 11.698], [5.847, 2.738, 10.782], [10.899, 5.794, 10.814], [8.22, 9.476, 5.468], [8.33, 9.482, 9.955], [9.585, 5.225, 8.692], [6.367, 6.835, 3.467], [11.276, 11.49, 11.935], [5.802, 4.032, 5.798], [8.066, 10.611, 3.18], [12.377, 2.698, 10.144], [6.285, 6.261, 11.134], [1.316, 11.478, 9.041], [3.673, 7.672, 9.684], [2.946, 3.957, 3.664], [4.02, 0.688, 4.707], [1.33, 10.187, 12.251], [8.958, 1.105, 9.252], [6.112, 9.352, 12.309], [11.034, 7.783, 12.412], [10.797, 3.381, 5.891], [11.508, 9.441, 3.702], [11.123, 2.325, 12.336], [1.826, 10.371, 5.593], [1.394, 6.953, 2.31]], "S": [[1.81, 8.385, 6.533], [2.759, 5.082, 5.554], [4.588, 7.454, 12.068], [8.585, 8.145, 8.059], [12.341, 0.044, 10.025], [1.893, 4.761, 1.877], [8.068, 3.102, 5.594], [3.907, 11.126, 5.35], [3.84, 3.466, 10.198], [7.981, 7.605, 11.658], [0.765, 10.71, 3.642], [5.815, 0.72, 11.813], [7.135, 2.609, 9.039], [5.769, 5.886, 8.981], [5.518, 7.774, 5.628], [5.206, 3.553, 3.388], [10.447, 2.943, 8.942], [10.596, 9.521, 5.749], [2.184, 1.648, 12.4], [10.603, 0.58, 5.262], [0.682, 11.75, 6.931], [3.591, 10.814, 0.122], [0.431, 4.93, 10.5], [3.178, 7.987, 3.041], [1.584, 9.485, 9.959], [8.481, 6.49, 4.216]], "Se": [[7.608, 0.558, 2.757], [1.016, 2.635, 7.895], [11.924, 7.076, 3.468], [10.849, 9.413, 10.441], [11.465, 5.832, 7.172], [11.74, 1.158, 1.691], [4.923, 1.821, 6.678], [7.595, 11.713, 6.56], [1.143, 7.681, 12.592], [3.513, 12.447, 9.262], [9.297, 0.829, 11.74], [10.091, 10.175, 1.92], [11.11, 4.0, 3.601], [6.259, 9.267, 2.291], [5.178, 9.473, 9.035], [6.534, 4.302, 12.426], [10.28, 4.445, 0.196], [1.914, 1.826, 4.113]]}}, "run_times": ["a learned potential's quench at 0.5 K/ps in LAMMPS, 4 melts to a run, 4 runs (400 to 402 atoms): 5,203 to 5,477 s each on 4 vCPUs (Intel Xeon).", "a learned potential's quench of 6 small cells in LAMMPS (78 atoms): 190 s on 4 vCPUs (Intel Xeon).", "r²SCAN-D3 relaxation, 6 runs (78 to 81 atoms): 93 to 429 s each on 16 vCPUs (AMD EPYC, Intel Xeon).", "r²SCAN-D3 single point, 6 runs (78 to 81 atoms): 9 to 33 s each on 16 vCPUs (AMD EPYC, Intel Xeon).", "HSE06 single point, 6 runs (78 to 81 atoms): 33 to 59 s each on 16 vCPUs (AMD EPYC, Intel Xeon)."]}